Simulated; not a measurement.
{"property": "nucleation of a metal on a surface: a small cluster, flat against heaped", "metal": "Mo", "atoms": 2, "substrate": "monolayer MoTe₂", "series": ["Mo clusters on monolayer MoTe₂, by the number of atoms", "Clusters of 2 atoms on monolayer MoTe₂, by the metal", "Clusters of 2 Mo atoms, by the substrate"], "slab": "It's one free-standing layer. Its cell has 48 atoms.", "method": "Plane-wave PAW DFT in our DFT code, with a dipole correction, a 2×2 k-mesh and 0.03 eV of Gaussian smearing, from which the energies are extrapolated to none. r²SCAN+rVV10 (cutoff 450 eV) chose the structures. PBEsol (420 eV) and rev-vdW-DF2 (420 eV) relaxed those again wherever they give a value, with no wider search. Each of these has its own lattice constant. HSE06+D3(BJ) (420 eV) gives single points on r²SCAN+rVV10's structures. In our DFT code each final energy had a search for lower electronic states with collinear spins, which doesn't try every magnetic order. There is no spin–orbit, zero-point or thermal term, and no vibrations were calculated. The free atom is in each method's lowest state, which needn't be the real atom's.", "search": "The learned potentials PET-MAD-S v1.6.0 and PET-OMat-S v1.0.0 (with D3) and a third one relaxed 406 random, grown and altered starts, some of them as deep as the lone adatom, and any that split or came within 4.3 Å of its periodic image was dropped. r²SCAN+rVV10 at 450 eV on a 1×1 k-mesh shifted off Γ began to relax 17 of their low structures, and went on with 10, of which 6 had the full settings. A potential also chose some of the relaxations' steps, but every structure here ends on DFT's own forces (at most 0.06 eV/Å, or 0.08 in the other relaxed methods).", "definitions": "A cluster is heaped if an atom sits on top of others, or stands over 1.2 Å above one and clearly further from the slab, so an upright one counts. Any other is called flat, and can be tilted, puckered or even three-dimensional. Either may be a saddle. One under which a bond of the slab has parted counts apart, as reacted. Reactions, alloying and defects weren't searched for. But for their difference, the energies are of the lower of flat and heaped, and a positive binding is a gain.", "known_errors": "This method missed our own marks against measurements. In r²SCAN+rVV10, dimers' binding on metals had a median error of 47% (0.09 eV; always guessing the measured median gives 34%), too strong in 6 of 14, with the right sign in 10 of 11 changes over 0.1 eV. Lone atoms' binding, nearly all on metals, had a median error of 26% (0.53 eV; always guessing the measured median gives 15%), too strong in 21 of 26, with the right sign in 48 of 62 changes over 0.1 eV. Whether the flat cluster of six is the lower gave the observed wetting in 50 of 59 pairs, and wrongly said 'wets' in 9 and 'does not wet' in 0, while guessing that metals alone are wetted gets 50. No nitride, silica or passivated face was among these. A search of twice the effort from another seed, on 25 random pairs of this sort, ended over 0.1 eV lower for 8 of 129 structures and as much higher for 1 (by at most 1.2 eV, or 11% of that one's binding against free atoms). It found 6 forms that the first hadn't, and missed 3. With a denser mesh (and a metal one layer thicker) or a wider sheet, the binding per atom of 12 clusters of four against free atoms moved by at most 0.09 eV (2%). Heaped less flat moved by at most 0.11 eV (10% of its mean size), but for one case whose new search missed the lowest heap, by 2.0 eV.", "doubts": ["Some of these results are doubtful; see the notes after them."], "energies_eV": {"heaped less flat, for the whole cluster (positive if flat is lower)": {"r²SCAN+rVV10": -0.32, "PBEsol": -0.06, "rev-vdW-DF2": 0.05, "HSE06+D3(BJ)": -0.85}, "binding per atom, against lone adatoms": {"r²SCAN+rVV10": -1.11, "PBEsol": -1.04, "rev-vdW-DF2": -1.05, "HSE06+D3(BJ)": -1.25}, "binding of the last atom, against a lone adatom": {"r²SCAN+rVV10": -2.21, "PBEsol": -2.07, "rev-vdW-DF2": -2.11, "HSE06+D3(BJ)": -2.5}, "energy per atom over the bulk metal": {"r²SCAN+rVV10": 3.85, "PBEsol": 4.05, "rev-vdW-DF2": 3.87}, "binding per atom, against free atoms": {"r²SCAN+rVV10": 2.14, "PBEsol": 3.07, "rev-vdW-DF2": 2.89, "HSE06+D3(BJ)": 2.59}}, "agreement_on_the_sign": {"heaped less flat, for the whole cluster (positive if flat is lower)": "too close to tell, as a value is within 0.05 eV of zero", "binding per atom, against lone adatoms": "all 4 methods agree"}, "reacted_over_the_lowest_intact_in_r²SCAN+rVV10_eV": -4.96, "structures_in_r²SCAN+rVV10": {"surface_cell_ang": [[14.16, 0.0], [7.08, 12.26]], "flat": {"shape": "a line", "raised_atoms": 0, "distances_between_neighbours_ang": [2.03], "each_atom's_nearest_in_the_slab_ang": ["Te 2.89", "Te 2.96, Te 2.96"], "heights_over_the_clean_slab's_highest_atom_but_H_ang": [2.75, 2.36], "largest_move_of_a_slab_atom_but_H_ang": 0.04, "bader_charge_e": 0.37, "atoms'_Hirshfeld_moments_muB": [2.3, -2.1], "moment_of_the_cell_muB": 0.0, "highest_filled_and_lowest_empty_level_on_the_mesh_from_the_vacuum_eV": [-4.23, -3.78], "binding_within_the_cluster_lifted_off_and_frozen_eV": 2.58, "binding_of_that_frozen_cluster_to_the_slab_eV": 1.37, "distance_to_its_periodic_image_ang": 12.5, "atoms_from_its_middle_ang": ["Mo -0.01 1.00 0.19", "Mo 0.01 -1.00 -0.19"], "nearest_slab_atoms_ang": ["Te 0.01 1.83 -2.57", "Te -1.77 -1.28 -2.54", "Te 1.79 -1.28 -2.54"]}, "heaped": {"shape": "a line", "raised_atoms": 1, "distances_between_neighbours_ang": [2.59], "each_atom's_nearest_in_the_slab_ang": ["Mo 2.49, Mo 2.49, Mo 2.49, Te 2.77, Te 2.77, Te 2.77", "Te 2.61, Te 2.61, Te 2.61"], "heights_over_the_clean_slab's_highest_atom_but_H_ang": [-2.26, -4.85], "largest_move_of_a_slab_atom_but_H_ang": 0.43, "bader_charge_e": 0.93, "atoms'_Hirshfeld_moments_muB": [-0.3, 2.4], "moment_of_the_cell_muB": 2.0, "highest_filled_and_lowest_empty_level_on_the_mesh_from_the_vacuum_eV": [-4.52, -4.02], "binding_within_the_cluster_lifted_off_and_frozen_eV": 1.64, "binding_of_that_frozen_cluster_to_the_slab_eV": 2.64, "distance_to_its_periodic_image_ang": 14.2, "atoms_from_its_middle_ang": ["Mo 0.00 0.00 1.29", "Mo 0.00 0.00 -1.29"], "nearest_slab_atoms_ang": ["Mo 2.13 1.23 1.69", "Mo -2.13 1.23 1.69", "Mo 0.00 -2.46 1.69", "Te -2.04 -1.17 -0.17", "Te 0.00 2.35 -0.17", "Te 2.03 -1.18 -0.17", "Te -1.76 -1.02 3.34", "Te 0.00 2.04 3.34", "Te 1.76 -1.02 3.34"]}, "reacted": {"shape": "a line", "distances_between_neighbours_ang": [2.82], "each_atom's_nearest_in_the_slab_ang": ["Mo 2.63, Mo 2.63, Te 2.75, Te 2.75, Te 2.75, Te 2.75", "Mo 2.63, Mo 2.63, Te 2.75, Te 2.75, Te 2.75, Te 2.75"], "heights_over_the_clean_slab's_highest_atom_but_H_ang": [-1.79, -1.79], "slab_bonds_parted": {"Mo–Te": 2}, "largest_move_of_a_slab_atom_but_H_ang": 1.61, "bader_charge_e": 1.09, "atoms'_Hirshfeld_moments_muB": [0.3, 0.3], "moment_of_the_cell_muB": 2.0, "highest_filled_and_lowest_empty_level_on_the_mesh_from_the_vacuum_eV": [-4.26, -4.14], "distance_to_its_periodic_image_ang": 11.3, "atoms_from_its_middle_ang": ["Mo 0.71 1.22 0.00", "Mo -0.71 -1.22 0.00"], "nearest_slab_atoms_ang": ["Mo 2.82 2.79 0.00", "Mo -1.01 -3.84 0.00", "Mo -1.41 2.78 0.00", "Mo -3.12 -0.17 0.00", "Te -1.23 0.71 -1.88", "Te -1.23 0.71 1.88", "Te 2.65 0.71 -1.87", "Te 2.65 0.71 1.87", "Te 0.71 -2.66 -1.87", "Te 0.71 -2.66 1.87", "Mo 2.13 -1.23 0.00", "Te -2.75 -2.40 1.69", "Te -2.75 -2.40 -1.69", "Te 0.70 3.58 1.69", "Te 0.70 3.58 -1.69"]}}, "states_in_HSE06+D3(BJ)": {"flat": {"moment_of_the_cell_muB": 0.0, "highest_filled_and_lowest_empty_level_on_the_mesh_from_the_vacuum_eV": [-4.16, -3.54]}, "heaped": {"moment_of_the_cell_muB": 2.0, "highest_filled_and_lowest_empty_level_on_the_mesh_from_the_vacuum_eV": [-4.6, -3.85]}, "clean slab": {"band_edges_from_the_vacuum_on_a_3x3_mesh_through_Gamma_eV": [-5.21, -3.7]}, "D3's_part_of_heaped_less_flat_which_can_jump_with_coordination_eV": -0.56}, "lone_adatom": {"binding_against_the_free_atom_eV": {"r²SCAN+rVV10": 3.24, "PBEsol": 4.11, "rev-vdW-DF2": 3.95, "HSE06+D3(BJ)": 3.84}, "in_r²SCAN+rVV10": {"each_atom's_nearest_in_the_slab_ang": ["Mo 2.49, Mo 2.53, Mo 2.53, Te 2.71, Te 2.71, Te 2.71"], "heights_over_the_clean_slab's_highest_atom_but_H_ang": [-1.79], "largest_move_of_a_slab_atom_but_H_ang": 0.52, "bader_charge_e": 0.5, "atoms'_Hirshfeld_moments_muB": [0.3], "moment_of_the_cell_muB": 2.0, "highest_filled_and_lowest_empty_level_on_the_mesh_from_the_vacuum_eV": [-4.15, -4.01]}}, "free_atom's_unpaired_electrons": {"r²SCAN+rVV10": 6.0, "PBEsol": 6.0, "rev-vdW-DF2": 6.0, "HSE06+D3(BJ)": 6.0, "r²SCAN+rVV10 in VASP": 6.0}, "bulk_metal_cohesive_energy_eV": {"r²SCAN+rVV10": 5.99, "PBEsol": 7.12, "rev-vdW-DF2": 6.76}, "clean_slab_in_r²SCAN+rVV10": {"band_edges_from_the_vacuum_on_a_3x3_mesh_through_Gamma_eV": [-5.07, -3.9]}, "notes_on_the_results": {"doubts": ["The lone adatom lies 1.8 Å below the slab's highest atom but H, and so in the surface or a hollow of it.", "As it was relaxed, the heaped cluster came out through the sheet's lower side. So it's equivalent to one on top, but its heights and levels count from the far side.", "With 2 Mo a reacted structure lies lower in r²SCAN+rVV10, so the intact ones that the energies use are only metastable."]}, "run_times": ["relaxations with a learned potential, and not DFT, 6 runs (49 to 50 atoms): 1 to 11 s each on one shared H100.", "search for a cluster's structures on the learned potential PET-MAD-S v1.6.0, 2 runs (49 to 50 atoms): 110 to 138 s each on 8 vCPUs (Intel Xeon).", "search for a cluster's structures on the learned potential PET-OMat-S v1.0.0, 2 runs (49 to 50 atoms): 57 to 135 s each on 8 vCPUs (Intel Xeon).", "r²SCAN+rVV10 points of a first look at a cluster, in our DFT code, 6 runs (49 to 50 atoms): 136 to 1,286 s each on 8 vCPUs (AMD EPYC, Intel Xeon).", "r²SCAN+rVV10 points of a first look at a cluster (first steps chosen on PET-MAD-S v1.6.0, corrected to them), in our DFT code, 4 runs (49 to 50 atoms): 287 to 885 s each on 8 vCPUs (AMD EPYC, Intel Xeon).", "r²SCAN+rVV10 points of a first look at a cluster (first steps chosen on PET-OMat-S v1.0.0, corrected to them), in our DFT code, 8 runs (49 to 50 atoms): 222 to 1,025 s each on 8 vCPUs (AMD EPYC, AMD EPYC 9755, Intel Xeon).", "r²SCAN+rVV10 points that relax a cluster (first steps chosen on PET-MAD-S v1.6.0, corrected to them), in our DFT code, 3 runs (49 to 50 atoms): 113 to 459 s each on 8 vCPUs (AMD EPYC, Intel Xeon).", "r²SCAN+rVV10 points that relax a cluster (first steps chosen on PET-OMat-S v1.0.0, corrected to them), in our DFT code, 3 runs (50 atoms): 783 to 1,909 s each on 8 vCPUs (AMD EPYC 9755, Intel Xeon).", "r²SCAN+rVV10 points that relax a cluster, in our DFT code, 3 runs (50 atoms): 179 to 423 s each on 8 vCPUs (AMD EPYC, Intel Xeon).", "r²SCAN+rVV10 points that relax a cluster, with the search for lower states (first steps chosen on PET-MAD-S v1.6.0, corrected to them), in our DFT code, 3 runs (49 to 50 atoms): 536 to 1,500 s each on 16 vCPUs (Intel Xeon, Intel Xeon Platinum 8488C).", "r²SCAN+rVV10 points that relax a cluster, with the search for lower states (first steps chosen on PET-OMat-S v1.0.0, corrected to them), in our DFT code, 2 runs (50 atoms): 2,557 to 3,309 s each on 16 vCPUs (Intel Xeon).", "r²SCAN+rVV10 points that relax a cluster, with the search for lower states, in our DFT code (50 atoms): 981 s on 16 vCPUs (Intel Xeon).", "search for a cluster's structures at the lone adatom's depth, on the learned potential PET-MAD-S v1.6.0, 2 runs (50 atoms): 40 to 48 s each on 16 vCPUs (AMD EPYC).", "search for a cluster's structures at the lone adatom's depth, on the learned potential PET-OMat-S v1.0.0, 2 runs (50 atoms): 35 to 50 s each on 16 vCPUs (AMD EPYC, Intel Xeon).", "r²SCAN+rVV10 points of a first look at a cluster (first steps chosen on PET-MAD-S v1.6.0, corrected to them), in our DFT code (50 atoms): 25 s on one H100.", "r²SCAN+rVV10 points of a first look at a cluster (first steps chosen on PET-OMat-S v1.0.0, corrected to them), in our DFT code, 2 runs (50 atoms): 20 s each on one H100.", "r²SCAN+rVV10 points that relax a cluster (first steps chosen on PET-OMat-S v1.0.0, corrected to them), in our DFT code (50 atoms): 27 s on one H100.", "r²SCAN+rVV10 points that relax a cluster (first steps chosen on PET-MAD-S v1.6.0, corrected to them), in our DFT code (50 atoms): 20 s on one H100.", "r²SCAN+rVV10 points that relax a cluster, with the search for lower states (first steps chosen on PET-OMat-S v1.0.0, corrected to them), in our DFT code (50 atoms): 40 s on one H100.", "PBEsol points that relax a cluster, with the search for lower states (first steps chosen on PET-MAD-S v1.6.0, corrected to them), in our DFT code, 2 runs (49 to 50 atoms): 342 to 478 s each on 16 vCPUs (AMD EPYC 9755).", "rev-vdW-DF2 points that relax a cluster, with the search for lower states (first steps chosen on PET-MAD-S v1.6.0, corrected to them), in our DFT code, 2 runs (49 to 50 atoms): 379 to 414 s each on 16 vCPUs (Intel Xeon).", "HSE06+D3(BJ) single point of a cluster on its slab, with the search for lower states, in our DFT code, 2 runs (49 to 50 atoms): 4,103 to 4,711 s each on 32 vCPUs (Intel Xeon).", "r²SCAN+rVV10 single points of a cluster lifted off its slab, with the search for lower states, in our DFT code (2 atoms): 121 s on 8 vCPUs (AMD EPYC 9755).", "PBEsol points that relax a cluster, with the search for lower states (first steps chosen on PET-OMat-S v1.0.0, corrected to them), in our DFT code (50 atoms): 32 s on one H100.", "rev-vdW-DF2 points that relax a cluster, with the search for lower states (first steps chosen on PET-OMat-S v1.0.0, corrected to them), in our DFT code (50 atoms): 30 s on one H100.", "HSE06+D3(BJ) single point of a cluster on its slab, with the search for lower states, in our DFT code (50 atoms): 51 s on one H100.", "r²SCAN+rVV10 single points of a cluster lifted off its slab, with the search for lower states, in our DFT code (2 atoms): 9 s on one H100.", "r²SCAN+rVV10 scan of a sheet's lattice constant in our DFT code (3 atoms): 17 s on 8 vCPUs (AMD EPYC).", "r²SCAN+rVV10 relaxation of a clean slab in our DFT code (48 atoms): 267 s on 16 vCPUs (AMD EPYC).", "test of whether clusters break a slab's bonds, on the learned potential PET-MAD-S v1.6.0 (52 atoms): 115 s on 4 vCPUs (AMD EPYC).", "test of whether clusters break a slab's bonds, on the learned potential PET-OMat-S v1.0.0 (52 atoms): 88 s on 4 vCPUs (AMD EPYC).", "PBEsol scan of a sheet's lattice constant in our DFT code (3 atoms): 17 s on 8 vCPUs (AMD EPYC).", "PBEsol relaxation of a clean slab in our DFT code, 2 runs (48 atoms): 13 to 83 s each on 16 vCPUs (AMD EPYC).", "rev-vdW-DF2 scan of a sheet's lattice constant in our DFT code (3 atoms): 22 s on 8 vCPUs (AMD EPYC).", "rev-vdW-DF2 relaxation of a clean slab in our DFT code, 2 runs (48 atoms): 18 to 296 s each on 16 vCPUs (AMD EPYC, Intel Xeon).", "r²SCAN+rVV10 single point of a clean slab, with the search for lower states, in our DFT code (48 atoms): 233 s on 16 vCPUs (AMD EPYC).", "r²SCAN+rVV10 states of a free atom in our DFT code (1 atoms): 25 s on 8 vCPUs (AMD EPYC).", "r²SCAN+rVV10 relaxation of a bulk metal in our DFT code (1 atoms): 9 s on 8 vCPUs (AMD EPYC).", "r²SCAN+rVV10 single point of a clean slab, for its band edges, in our DFT code (48 atoms): 7 s on one H200.", "PBEsol single point of a clean slab, with the search for lower states, in our DFT code (48 atoms): 52 s on 16 vCPUs (AMD EPYC).", "PBEsol states of a free atom in our DFT code (1 atoms): 10 s on 8 vCPUs (AMD EPYC).", "PBEsol relaxation of a bulk metal in our DFT code (1 atoms): 7 s on 8 vCPUs (AMD EPYC).", "rev-vdW-DF2 single point of a clean slab, with the search for lower states, in our DFT code (48 atoms): 66 s on 16 vCPUs (AMD EPYC).", "rev-vdW-DF2 states of a free atom in our DFT code (1 atoms): 18 s on 8 vCPUs (AMD EPYC).", "rev-vdW-DF2 relaxation of a bulk metal in our DFT code (1 atoms): 7 s on 8 vCPUs (AMD EPYC).", "HSE06+D3(BJ) single point of a clean slab, with the search for lower states, in our DFT code (48 atoms): 43 s on one H200.", "HSE06+D3(BJ) states of a free atom in our DFT code (1 atoms): 21 s on 8 vCPUs (AMD EPYC).", "HSE06+D3(BJ) single point of a clean slab, for its band edges, in our DFT code (48 atoms): 14 s on one H200."]}